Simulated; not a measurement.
{"formula": "Ca2TiO(PO4)2", "space_group": "Cc", "property": "infrared spectrum", "method": {"name": "r²SCAN, from the harmonic vibrations at Γ and the Born charges", "program": "dft", "known_error": "In our tests of r²SCAN on 200 measured infrared and Raman lines of 41 crystals, half of the frequencies were within 1.6% and nine in ten within 7%, soft ones worst, but no intensity was compared with a measurement."}, "notes": ["By symmetry, the optical modes are 40A′ + 41A″, seen in both Raman and infrared spectra.", "Only a few kinds of bond are examined in naming a mode's motion, so it may also stretch others.", "The lines are at their harmonic, transverse frequencies. Stability away from Γ wasn't calculated. Intensities are areas, averaged over directions and for a mole of the formula as it's written. A relative one has the largest as 100. Brackets give the direction of the field that is absorbed. Only the main shares of the kinetic energy are given.", "The remaining notes are on the crystal's structure and ground state.", "In a wide-gap oxide of Ti, V, Nb, Ta, Mo or W, the gap in r²SCAN is typically 0 to 15% below the measured edge of absorption, by our tests."], "structure": {"cell": {"a": 7.155, "b": 15.482, "c": 6.659, "beta": 120.02}, "sites": [["Ca", "4a", 0, 0.0428, 0], ["Ca", "4a", 0.0045, 0.3781, 0.5068], ["Ti", "4a", 0.2376, 0.2467, 0.2414], ["P", "4a", 0.004, 0.1608, 0.5078], ["P", "4a", 0.0038, 0.4265, 0.0073], ["O", "4a", 0.005, 0.2013, 0.0105], ["O", "4a", 0.1168, 0.1038, 0.7236], ["O", "4a", 0.1174, 0.3658, 0.2241], ["O", "4a", 0.1664, 0.2223, 0.4882], ["O", "4a", 0.1753, 0.482, 0.0012], ["O", "4a", 0.3336, 0.0185, 0.5166], ["O", "4a", 0.3441, 0.2762, 0.0259], ["O", "4a", 0.3896, 0.3963, 0.7925], ["O", "4a", 0.3923, 0.1333, 0.2895]], "relaxed_in": "r²SCAN", "starting_structure": "a guess, made by putting other elements into another crystal's structure, and relaxing or resizing it with learned potentials"}, "values": {"infrared_active_lines": 81, "strongest_line_cm-1": 913, "its_intensity_km_per_mol": 1319, "total_intensity_km_per_mol": 14238, "highest_polar_longitudinal_frequency_cm-1": 1195, "lines": [{"frequency_cm-1": 56, "symmetry": "A′ (⊥ b)", "relative_intensity": 16, "raman_active": true, "kinetic_energy": "Ca 70%, O 22%"}, {"frequency_cm-1": 72, "symmetry": "A″ (∥ b)", "relative_intensity": 0, "raman_active": true, "kinetic_energy": "O 62%, Ca 31%"}, {"frequency_cm-1": 75, "symmetry": "A′ (⊥ b)", "relative_intensity": 4, "raman_active": true, "kinetic_energy": "Ca 50%, O 41%"}, {"frequency_cm-1": 78, "symmetry": "A″ (∥ b)", "relative_intensity": 0, "raman_active": true, "kinetic_energy": "Ca 77%, O 16%"}, {"frequency_cm-1": 99, "symmetry": "A″ (∥ b)", "relative_intensity": 0, "raman_active": true, "kinetic_energy": "O 69%, Ca 24%"}, {"frequency_cm-1": 112, "symmetry": "A″ (∥ b)", "relative_intensity": 0, "raman_active": true, "kinetic_energy": "O 51%, Ca 33%, P 16%"}, {"frequency_cm-1": 135, "symmetry": "A′ (⊥ b)", "relative_intensity": 7, "raman_active": true, "kinetic_energy": "Ca 45%, O 38%"}, {"frequency_cm-1": 140, "symmetry": "A′ (⊥ b)", "relative_intensity": 12, "raman_active": true, "kinetic_energy": "Ca 38%, O 31%, Ti 22%"}, {"frequency_cm-1": 141, "symmetry": "A″ (∥ b)", "relative_intensity": 0, "raman_active": true, "kinetic_energy": "O 58%, Ca 30%"}, {"frequency_cm-1": 146, "symmetry": "A″ (∥ b)", "relative_intensity": 8, "raman_active": true, "kinetic_energy": "Ca 52%, O 29%, Ti 15%"}, {"frequency_cm-1": 151, "symmetry": "A′ (⊥ b)", "relative_intensity": 0, "raman_active": true, "kinetic_energy": "Ca 68%, O 23%"}, {"frequency_cm-1": 153, "symmetry": "A′ (⊥ b)", "relative_intensity": 8, "raman_active": true, "kinetic_energy": "O 51%, Ca 32%"}, {"frequency_cm-1": 159, "symmetry": "A′ (⊥ b)", "relative_intensity": 3, "raman_active": true, "kinetic_energy": "O 50%, Ca 41%"}, {"frequency_cm-1": 169, "symmetry": "A″ (∥ b)", "relative_intensity": 0, "raman_active": true, "kinetic_energy": "Ca 59%, O 30%"}, {"frequency_cm-1": 174, "symmetry": "A′ (⊥ b)", "relative_intensity": 11, "raman_active": true, "kinetic_energy": "O 35%, Ca 34%, Ti 24%"}, {"frequency_cm-1": 180, "symmetry": "A″ (∥ b)", "relative_intensity": 1, "raman_active": true, "kinetic_energy": "O 53%, Ca 41%"}, {"frequency_cm-1": 186, "symmetry": "A″ (∥ b)", "relative_intensity": 38, "raman_active": true, "kinetic_energy": "Ca 60%, O 33%"}, {"frequency_cm-1": 195, "symmetry": "A′ (⊥ b)", "relative_intensity": 17, "raman_active": true, "kinetic_energy": "O 49%, Ca 38%"}, {"frequency_cm-1": 200, "symmetry": "A″ (∥ b)", "relative_intensity": 0, "raman_active": true, "kinetic_energy": "O 67%, Ca 17%"}, {"frequency_cm-1": 200, "symmetry": "A′ (⊥ b)", "relative_intensity": 2, "raman_active": true, "kinetic_energy": "O 58%, Ca 23%, P 18%", "motion": "shifts PO₄ groups"}, {"frequency_cm-1": 202, "symmetry": "A′ (⊥ b)", "relative_intensity": 6, "raman_active": true, "kinetic_energy": "O 62%, Ca 28%"}, {"frequency_cm-1": 204, "symmetry": "A″ (∥ b)", "relative_intensity": 22, "raman_active": true, "kinetic_energy": "O 60%, Ca 25%"}, {"frequency_cm-1": 213, "symmetry": "A′ (⊥ b)", "relative_intensity": 20, "raman_active": true, "kinetic_energy": "O 51%, Ca 21%, P 18%"}, {"frequency_cm-1": 216, "symmetry": "A″ (∥ b)", "relative_intensity": 0, "raman_active": true, "kinetic_energy": "Ca 53%, O 43%"}, {"frequency_cm-1": 222, "symmetry": "A′ (⊥ b)", "relative_intensity": 9, "raman_active": true, "kinetic_energy": "O 60%, Ca 18%"}, {"frequency_cm-1": 244, "symmetry": "A′ (⊥ b)", "relative_intensity": 26, "raman_active": true, "kinetic_energy": "O 76%, Ti 18%", "motion": "turns PO₄ groups"}, {"frequency_cm-1": 245, "symmetry": "A″ (∥ b)", "relative_intensity": 0, "raman_active": true, "kinetic_energy": "O 75%", "motion": "turns PO₄ groups"}, {"frequency_cm-1": 252, "symmetry": "A″ (∥ b)", "relative_intensity": 0, "raman_active": true, "kinetic_energy": "O 58%"}, {"frequency_cm-1": 254, "symmetry": "A″ (∥ b)", "relative_intensity": 0, "raman_active": true, "kinetic_energy": "O 66%, P 22%", "motion": "shifts PO₄ groups"}, {"frequency_cm-1": 261, "symmetry": "A′ (⊥ b)", "relative_intensity": 8, "raman_active": true, "kinetic_energy": "O 87%", "motion": "turns PO₄ groups"}, {"frequency_cm-1": 270, "symmetry": "A″ (∥ b)", "relative_intensity": 0, "raman_active": true, "kinetic_energy": "O 66%"}, {"frequency_cm-1": 274, "symmetry": "A′ (⊥ b)", "relative_intensity": 28, "raman_active": true, "kinetic_energy": "Ti 50%, O 37%"}, {"frequency_cm-1": 288, "symmetry": "A″ (∥ b)", "relative_intensity": 1, "raman_active": true, "kinetic_energy": "O 65%, Ti 21%"}, {"frequency_cm-1": 296, "symmetry": "A′ (⊥ b)", "relative_intensity": 9, "raman_active": true, "kinetic_energy": "O 75%"}, {"frequency_cm-1": 302, "symmetry": "A′ (⊥ b)", "relative_intensity": 6, "raman_active": true, "kinetic_energy": "O 74%"}, {"frequency_cm-1": 305, "symmetry": "A″ (∥ b)", "relative_intensity": 0, "raman_active": true, "kinetic_energy": "Ti 47%, O 45%"}, {"frequency_cm-1": 306, "symmetry": "A′ (⊥ b)", "relative_intensity": 19, "raman_active": true, "kinetic_energy": "O 67%, Ti 16%"}, {"frequency_cm-1": 321, "symmetry": "A′ (⊥ b)", "relative_intensity": 47, "raman_active": true, "kinetic_energy": "O 66%, Ti 25%"}, {"frequency_cm-1": 326, "symmetry": "A″ (∥ b)", "relative_intensity": 0, "raman_active": true, "kinetic_energy": "O 82%"}, {"frequency_cm-1": 350, "symmetry": "A″ (∥ b)", "relative_intensity": 30, "raman_active": true, "kinetic_energy": "O 58%, Ti 38%"}, {"frequency_cm-1": 353, "symmetry": "A′ (⊥ b)", "relative_intensity": 9, "raman_active": true, "kinetic_energy": "O 95%"}, {"frequency_cm-1": 359, "symmetry": "A″ (∥ b)", "relative_intensity": 11, "raman_active": true, "kinetic_energy": "O 80%"}, {"frequency_cm-1": 395, "symmetry": "A″ (∥ b)", "relative_intensity": 0, "raman_active": true, "kinetic_energy": "O 90%", "motion": "bends PO₄ groups"}, {"frequency_cm-1": 399, "symmetry": "A′ (⊥ b)", "relative_intensity": 1, "raman_active": true, "kinetic_energy": "O 100%", "motion": "bends PO₄ groups"}, {"frequency_cm-1": 419, "symmetry": "A″ (∥ b)", "relative_intensity": 8, "raman_active": true, "kinetic_energy": "O 92%", "motion": "bends PO₄ groups"}, {"frequency_cm-1": 430, "symmetry": "A′ (⊥ b)", "relative_intensity": 13, "raman_active": true, "kinetic_energy": "O 98%", "motion": "bends PO₄ groups"}, {"frequency_cm-1": 442, "symmetry": "A″ (∥ b)", "relative_intensity": 0, "raman_active": true, "kinetic_energy": "O 86%", "motion": "bends PO₄ groups"}, {"frequency_cm-1": 449, "symmetry": "A′ (⊥ b)", "relative_intensity": 6, "raman_active": true, "kinetic_energy": "O 98%", "motion": "bends PO₄ groups"}, {"frequency_cm-1": 498, "symmetry": "A′ (⊥ b)", "relative_intensity": 2, "raman_active": true, "kinetic_energy": "O 89%", "motion": "bends PO₄ groups"}, {"frequency_cm-1": 504, "symmetry": "A″ (∥ b)", "relative_intensity": 0, "raman_active": true, "kinetic_energy": "O 73%, Ti 22%", "motion": "stretches Ti–O"}, {"frequency_cm-1": 507, "symmetry": "A″ (∥ b)", "relative_intensity": 15, "raman_active": true, "kinetic_energy": "O 86%", "motion": "bends PO₄ groups"}, {"frequency_cm-1": 529, "symmetry": "A″ (∥ b)", "relative_intensity": 0, "raman_active": true, "kinetic_energy": "O 71%, P 28%", "motion": "bends PO₄ groups"}, {"frequency_cm-1": 537, "symmetry": "A′ (⊥ b)", "relative_intensity": 13, "raman_active": true, "kinetic_energy": "O 70%, P 27%", "motion": "bends PO₄ groups"}, {"frequency_cm-1": 544, "symmetry": "A′ (⊥ b)", "relative_intensity": 42, "raman_active": true, "kinetic_energy": "O 79%, P 19%", "motion": "bends PO₄ groups"}, {"frequency_cm-1": 569, "symmetry": "A″ (∥ b)", "relative_intensity": 0, "raman_active": true, "kinetic_energy": "O 75%, P 20%", "motion": "bends PO₄ groups"}, {"frequency_cm-1": 571, "symmetry": "A′ (⊥ b)", "relative_intensity": 34, "raman_active": true, "kinetic_energy": "O 82%", "motion": "bends PO₄ groups"}, {"frequency_cm-1": 573, "symmetry": "A″ (∥ b)", "relative_intensity": 5, "raman_active": true, "kinetic_energy": "O 69%, P 25%", "motion": "bends PO₄ groups"}, {"frequency_cm-1": 593, "symmetry": "A′ (⊥ b)", "relative_intensity": 10, "raman_active": true, "kinetic_energy": "O 76%, P 18%", "motion": "bends PO₄ groups"}, {"frequency_cm-1": 597, "symmetry": "A″ (∥ b)", "relative_intensity": 0, "raman_active": true, "kinetic_energy": "O 71%, P 28%", "motion": "bends PO₄ groups"}, {"frequency_cm-1": 603, "symmetry": "A′ (⊥ b)", "relative_intensity": 36, "raman_active": true, "kinetic_energy": "O 78%, P 15%", "motion": "bends PO₄ groups"}, {"frequency_cm-1": 612, "symmetry": "A″ (∥ b)", "relative_intensity": 3, "raman_active": true, "kinetic_energy": "O 69%, P 26%", "motion": "bends PO₄ groups"}, {"frequency_cm-1": 619, "symmetry": "A″ (∥ b)", "relative_intensity": 0, "raman_active": true, "kinetic_energy": "O 74%, P 24%", "motion": "bends PO₄ groups"}, {"frequency_cm-1": 619, "symmetry": "A′ (⊥ b)", "relative_intensity": 0, "raman_active": true, "kinetic_energy": "O 73%, P 26%", "motion": "bends PO₄ groups"}, {"frequency_cm-1": 624, "symmetry": "A′ (⊥ b)", "relative_intensity": 41, "raman_active": true, "kinetic_energy": "O 70%, P 22%", "motion": "bends PO₄ groups"}, {"frequency_cm-1": 825, "symmetry": "A″ (∥ b)", "relative_intensity": 4, "raman_active": true, "kinetic_energy": "O 75%, Ti 18%", "motion": "stretches Ti–O"}, {"frequency_cm-1": 913, "symmetry": "A′ (⊥ b)", "relative_intensity": 100, "raman_active": true, "kinetic_energy": "O 60%, P 40%", "motion": "stretches P–O antisymmetrically"}, {"frequency_cm-1": 930, "symmetry": "A″ (∥ b)", "relative_intensity": 16, "raman_active": true, "kinetic_energy": "O 70%, P 30%", "motion": "stretches P–O antisymmetrically"}, {"frequency_cm-1": 943, "symmetry": "A″ (∥ b)", "relative_intensity": 37, "raman_active": true, "kinetic_energy": "O 82%, P 18%", "motion": "stretches P–O"}, {"frequency_cm-1": 953, "symmetry": "A′ (⊥ b)", "relative_intensity": 77, "raman_active": true, "kinetic_energy": "O 63%, P 36%", "motion": "stretches P–O antisymmetrically"}, {"frequency_cm-1": 956, "symmetry": "A′ (⊥ b)", "relative_intensity": 2, "raman_active": true, "kinetic_energy": "O 93%", "motion": "stretches P–O"}, {"frequency_cm-1": 969, "symmetry": "A″ (∥ b)", "relative_intensity": 2, "raman_active": true, "kinetic_energy": "O 97%", "motion": "stretches P–O symmetrically"}, {"frequency_cm-1": 985, "symmetry": "A′ (⊥ b)", "relative_intensity": 3, "raman_active": true, "kinetic_energy": "O 98%", "motion": "stretches P–O symmetrically"}, {"frequency_cm-1": 1036, "symmetry": "A″ (∥ b)", "relative_intensity": 22, "raman_active": true, "kinetic_energy": "O 69%, P 30%", "motion": "stretches P–O antisymmetrically"}, {"frequency_cm-1": 1038, "symmetry": "A′ (⊥ b)", "relative_intensity": 0, "raman_active": true, "kinetic_energy": "O 66%, P 34%", "motion": "stretches P–O antisymmetrically"}, {"frequency_cm-1": 1041, "symmetry": "A″ (∥ b)", "relative_intensity": 71, "raman_active": true, "kinetic_energy": "O 63%, P 36%", "motion": "stretches P–O antisymmetrically"}, {"frequency_cm-1": 1069, "symmetry": "A′ (⊥ b)", "relative_intensity": 62, "raman_active": true, "kinetic_energy": "O 56%, P 44%", "motion": "stretches P–O antisymmetrically"}, {"frequency_cm-1": 1074, "symmetry": "A″ (∥ b)", "relative_intensity": 0, "raman_active": true, "kinetic_energy": "O 56%, P 44%", "motion": "stretches P–O antisymmetrically"}, {"frequency_cm-1": 1088, "symmetry": "A″ (∥ b)", "relative_intensity": 21, "raman_active": true, "kinetic_energy": "O 67%, P 32%", "motion": "stretches P–O antisymmetrically"}, {"frequency_cm-1": 1129, "symmetry": "A′ (⊥ b)", "relative_intensity": 0, "raman_active": true, "kinetic_energy": "O 60%, P 40%", "motion": "stretches P–O antisymmetrically"}, {"frequency_cm-1": 1145, "symmetry": "A″ (∥ b)", "relative_intensity": 0, "raman_active": true, "kinetic_energy": "O 57%, P 43%", "motion": "stretches P–O antisymmetrically"}, {"frequency_cm-1": 1148, "symmetry": "A′ (⊥ b)", "relative_intensity": 51, "raman_active": true, "kinetic_energy": "O 57%, P 42%", "motion": "stretches P–O antisymmetrically"}]}, "ground_state": {"method": "r²SCAN", "program": "dft", "energy_above_hull_meV_per_atom": 10, "magnetic_order": "none"}, "notes_on_the_results": {"notes": ["The Born charges, as means over directions and each element's atoms, are 2.62 for Ca, 5.45 for Ti, 3.76 for P and −2.03 for O. A line's dipole needn't follow from the mean Born charges, since their principal values run from 4.17 to 7.07 for Ti, from 3.05 to 4.66 for P and from −5.36 to −1.00 for O."]}, "run_times": {"this_property": ["r²SCAN DFPT Γ-point phonons, permittivity and Born charges with their ground state (28 atoms, 32 k-points, further k-points of its own for the field's response): 62 s on 16 vCPUs (AMD EPYC)."]}}